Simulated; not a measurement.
{"formula": "Y3Cu2Sn4", "space_group": "C2/m", "property": "Bader charges", "method": {"name": "r²SCAN, with Bader's analysis of the density", "program": "our DFT code", "known_error": "In our tests on over 100 crystals, our DFT code's and VASP's mean charges of an element differed by 0.01 e in the median, and by about 0.3 e at most, in perchlorates, where our DFT code's match a calculation with all the electrons."}, "notes": ["A Bader charge is not an oxidation state: in a salt it's usually smaller, and in an alloy it also counts how the atoms share the space.", "Our own script averages the atoms' charges, and gives any maximum of the density on a bond between two like atoms of a non-metal or metalloid to those atoms.", "Electrons between the atoms, as in an electride, count as an atom's unless the density has a maximum there.", "The values leave out spin–orbit coupling."], "values": {"mean_charges_e": {"Y": 1.64, "Cu": -0.59, "Sn": -0.93}, "mean_basin_volumes_Å3": {"Y": 17.4, "Cu": 19.0, "Sn": 30.8}}, "structure": {"cell": {"a": 11.398, "b": 4.497, "c": 8.646, "beta": 105.53}, "sites": [["Y", "2a", 0, 0, 0], ["Y", "4i", 0.343, 0, 0.3336], ["Cu", "4i", 0.4126, 0, 0.729], ["Sn", "4i", 0.0745, 0, 0.3908], ["Sn", "4i", 0.2887, 0, 0.9278]], "relaxed_in": "r²SCAN", "starting_structure": "a guess, made by putting other elements into a known structure and scaling its cell"}, "ground_state": {"method": "r²SCAN", "program": "our DFT code", "energy_above_hull_meV_per_atom": 92, "magnetic_order": "none"}, "run_times": {"this_property": ["Our DFT code, r²SCAN single point with Bader charges (9 atoms, 480 k-points): 10 s on 16 vCPUs (AMD EPYC)."]}}